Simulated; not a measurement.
{"series": "Thermal ALD from Cu(P(CH3)3)Cp and AlH(CH3)2", "what_changes": "the film or its face", "about": "These values are gathered from the members' own records, and the series may have further members that aren't given here. A pair of members is compared in the methods that have both. The methods disagree on it if two put it in opposite orders, each by more than any stated margin, and it's otherwise too close to tell if one is within that margin. Signs are counted likewise. A percentage is null where the mean size is within the margin. Agreement between methods doesn't show that they're right.", "quantities": [{"quantity": "the lowest temperature at which the film grows, limited or not, in K", "methods_and_checks": ["Our own mean-field simulations of thermal ALD on one face of the film, every 25 °C from 50 to 650 °C, with rate constants from plane-wave DFT: rev-vdW-DF2's structures and vibrations, and each functional's single points. Doses are 10 Pa of the precursor for 2 s and 100 Pa of each co-reactant for 10 s. optB88-vdW is close kin to rev-vdW-DF2, and RPBE has no dispersion, which can give a molecule a false barrier to landing. The model has only the film's own surface and buries free carbon only where a quantity says so, so it can miss the decomposition that ends a real window. It assumes that by-products never return, so that an uphill cycle can run, that a dose of Si or B limits itself, and that just one layer of a compound film can react in a cycle, and mixes freely. It also assumes that H and a co-reactant's own species don't crowd the precursor's, though in DFT's layers they do. Many windows rest on that, so a note gives rev-vdW-DF2's value with shared crowding where it differs. Each cycle has its own list of steps, whose choice can change a carbon-bearing precursor's growth hundreds of times, and decide whether there is any. A full layer can jam, since a step's products need their whole size in it, which can give a false lack of growth. Growth can be very sensitive to those sizes: making one residue 7% smaller cut one cycle's a hundredfold, and giving fragments that differ only in H their own sizes, in place of one, moved some onsets by over 200 K, in several functionals alike. Growth counts as the film's where it's near its composition, the precursor doesn't go on depositing with its residues, and no one foreign solid stays favoured, with over one atom a nm² of its foreign elements on the face, through all the doses (in unlimited growth, the precursor's) of the last cycle, or of most of the last ones where they swing. One usually is after some dose, so a real film may be impure. Growth doesn't count as self-limited where a longer dose of the precursor, or of a co-reactant with Al or Zn, was found to raise the deposit steeply, to several layers. All four functionals put every checked deposition from a halide, a carbonyl or RuO4 too far uphill, by about half of its enthalpy's mean size, so a lack of growth, or etching, may be false even where they agree. This model missed our pass mark against published processes (70% of each outcome right, and temperatures within 50 K, better than guessing their median and 75% in order). So did an earlier version, whose cases guided its changes. It ran at its own doses, on flat faces, and is fitted to no case, but wasn't built blind to any. Growth counted, self-limited or not, at any temperature that the paper tried, unless one foreign solid stayed favoured. The figures are rev-vdW-DF2's. Its new cases are too few for a pass. Of 6 processes that grew the metal, it grew it in 3, but all of those are just old cases with one more dose. In 6 that grew an oxide or a nitride, it grew no metal, but nothing else either. For 7 precursors, its temperatures of decomposition were a mean 219 K from the published ones (42% of the absolute temperature; +162 K with its sign), or 120 K (23%; +40 K) if their carbon can become graphite, against 85 K for guessing their median. Many of the published ones are only upper bounds, and one is disputed. On the old cases, which are no test of the changes, it grew the metal in 19 of the 24 that did (RPBE in 4, and rev-vdW-DF2 in 2 if every adsorbate crowds every other), and wrongly in 3 of the 11 that didn't. It was off by 78 K (16%; +58 K) in 18 lowest reported temperatures of growth, against 47 K for guessing, and by 267 K (50%; +255 K) in 8 of decomposition, or 126 K (24%; +37 K) with graphite, against 86 K. Temperatures outside 50 to 650 °C count as those ends, and without graphite 9 of the 15 precursors didn't decompose below 650 °C. Most of the processes that grew the metal burn the ligands of Ru, Rh or Ir, and none confirms the model's growth from a chloride, or of a silicide or an aluminide. The model also missed our pass mark on published processes for Co, Cu, Ni, Pt, W and four nitrides, with no silicide or aluminide among them. They were listed beforehand, but the model was then changed after runs on closely related cycles, and a few weren't calculated. In rev-vdW-DF2 it grew the metal in 13 of 15 that did (7 if every adsorbate crowds every other, and 4 in RPBE), though two of those were only a Cu precursor's own decomposition. The count stayed at 13 until more of nitrogen's steps were added, which made it 14, but that came after these results had been seen, so the gain is no test. It grew the metal in just 2 of 12 more that had been set aside as poorer tests. It grew a conducting nitride in 2 of 10 that did, and only from 450 °C. Of 28 that gave an oxide, another nitride or nothing, it wrongly grew the conductor in 11 (4 with that crowding), and nothing in 14. With O₂ or O₃ as the only co-reactant, all 12 processes of Co, Cu, Ni and W really gave oxides, but it gave the metal in 7. It was off by a mean 122 K (23% of the absolute temperature; +89 K with its sign) in 11 lowest reported temperatures of growth, most of all on the nitrides, against 79 K for guessing their median. In 11 temperatures of decomposition, many only bounds and none on Cu or Ni, it was off by 264 K (51%; +264 K), or 135 K (26%; +84 K) with graphite, against 66 K. Those figures count as 650 °C the 2 that didn't grow below that, and the 7 that didn't decompose (1 with graphite)."], "members": [{"member": "η₂-CuAl(001)", "note": "None up to 923 K in r²SCAN+rVV10 and RPBE. With shared crowding, none. The cycles already deposit from 423 K in r²SCAN+rVV10 (solid C), and only the favouring of that solid keeps this from counting. How much of it would form wasn't calculated. As the precursor lands, a ligand already lets go of much of its hold on the metal, so its binding includes that, and its first barriers aren't those of the whole molecule. Whether a search finds such a form is partly chance, and can make similar precursors' binding differ by over 2 eV. The precursor's carbon has no sink in the model's main runs, so any that stays shuts the face, and limits the growth by assumption. A lack of deposition by the precursor alone, or a window's upper end, is therefore no sign that it's stable. In the other limit, if its carbon can also become graphite with no barrier, which may be too easy, the precursor alone first goes on depositing at 475 °C in rev-vdW-DF2. Only bare C atoms and chains become graphite, so any other fragments can jam the face, and delay that by over 100 K. In rev-vdW-DF2 at 50 to 400 °C a dose converts or removes nearly all of the main solid in the one layer within reach, so with a deeper reach it might go on.", "rev-vdW-DF2": 348.0, "optB88-vdW": 373.0}, {"member": "θ-CuAl₂(001)", "note": "None up to 923 K in r²SCAN+rVV10 and optB88-vdW. Perhaps lower in rev-vdW-DF2. With shared crowding, none. The cycles already deposit from 373 K in optB88-vdW (solid C), and only the favouring of that solid keeps this from counting. How much of it would form wasn't calculated. At 50 °C rev-vdW-DF2 favours solid Al4C3 after AlH(CH3)2, by 0.12 eV an atom. The model keeps such atoms on top, for another dose to remove, so a real film may be less pure, or that solid. As the precursor lands, a ligand already lets go of much of its hold on the metal, so its binding includes that, and its first barriers aren't those of the whole molecule. Whether a search finds such a form is partly chance, and can make similar precursors' binding differ by over 2 eV. The precursor's carbon has no sink in the model's main runs, so any that stays shuts the face, and limits the growth by assumption. A lack of deposition by the precursor alone, or a window's upper end, is therefore no sign that it's stable. In the other limit, if its carbon can also become graphite with no barrier, which may be too easy, the precursor alone first goes on depositing at 325 °C in rev-vdW-DF2. Only bare C atoms and chains become graphite, so any other fragments can jam the face, and delay that by over 100 K. In rev-vdW-DF2 at 50 to 175 and 350 to 400 °C a dose converts or removes nearly all of the main solid in the one layer within reach, so with a deeper reach it might go on. Near or below the simulated amounts of Cu*, CH3* and CH*, DFT's layers rebuild the face or react, so their saturation is unsure, and a real face may go on reacting.", "rev-vdW-DF2": 323.0, "RPBE": 398.0}, {"member": "θ-CuAl₂(101)", "note": "None up to 923 K in r²SCAN+rVV10, optB88-vdW and RPBE. Perhaps lower in rev-vdW-DF2. With shared crowding, 348 K. The cycles already deposit from 373 K in optB88-vdW (solid C) and 398 K in RPBE (solid C), and only the favouring of that solid keeps this from counting. How much of it would form wasn't calculated. At 50 °C rev-vdW-DF2 favours solid C after Cu(P(CH3)3)Cp, by 0.19 eV an atom; and Al4C3 after AlH(CH3)2, by 0.10 eV an atom. The model keeps such atoms on top, for another dose to remove, so a real film may be less pure, or that solid. As the precursor lands, a ligand already lets go of much of its hold on the metal, so its binding includes that, and its first barriers aren't those of the whole molecule. Whether a search finds such a form is partly chance, and can make similar precursors' binding differ by over 2 eV. The precursor's carbon has no sink in the model's main runs, so any that stays shuts the face, and limits the growth by assumption. A lack of deposition by the precursor alone, or a window's upper end, is therefore no sign that it's stable. In the other limit, if its carbon can also become graphite with no barrier, which may be too easy, the precursor alone first goes on depositing at 350 °C in rev-vdW-DF2. Only bare C atoms and chains become graphite, so any other fragments can jam the face, and delay that by over 100 K. In rev-vdW-DF2 at 50 °C more of the metal goes into CuAl than into CuAl2. It counts as the film because the whole deposit is within 9 at.% of its composition. Growth counts as self-limited at 75 °C in optB88-vdW, though it's unlimited at a lower temperature. Only thresholds tell the two apart, so it may still rise in step with the dose. In rev-vdW-DF2 at 50 to 400 °C a dose converts or removes nearly all of the main solid in the one layer within reach, so with a deeper reach it might go on. Near or below the simulated amounts of Cu*, DFT's layers rebuild the face or react, so their saturation is unsure, and a real face may go on reacting.", "rev-vdW-DF2": 323.0}]}, {"quantity": "the lowest temperature at which one dose of the precursor by itself leaves a C atom a nm² in broken ligands, in K", "methods_and_checks": ["Our own mean-field simulations of thermal ALD on one face of the film, every 25 °C from 50 to 650 °C, with rate constants from plane-wave DFT: rev-vdW-DF2's structures and vibrations, and each functional's single points. Doses are 10 Pa of the precursor for 2 s and 100 Pa of each co-reactant for 10 s. optB88-vdW is close kin to rev-vdW-DF2, and RPBE has no dispersion, which can give a molecule a false barrier to landing. The model has only the film's own surface and buries free carbon only where a quantity says so, so it can miss the decomposition that ends a real window. It assumes that by-products never return, so that an uphill cycle can run, that a dose of Si or B limits itself, and that just one layer of a compound film can react in a cycle, and mixes freely. It also assumes that H and a co-reactant's own species don't crowd the precursor's, though in DFT's layers they do. Many windows rest on that, so a note gives rev-vdW-DF2's value with shared crowding where it differs. Each cycle has its own list of steps, whose choice can change a carbon-bearing precursor's growth hundreds of times, and decide whether there is any. A full layer can jam, since a step's products need their whole size in it, which can give a false lack of growth. Growth can be very sensitive to those sizes: making one residue 7% smaller cut one cycle's a hundredfold, and giving fragments that differ only in H their own sizes, in place of one, moved some onsets by over 200 K, in several functionals alike. Growth counts as the film's where it's near its composition, the precursor doesn't go on depositing with its residues, and no one foreign solid stays favoured, with over one atom a nm² of its foreign elements on the face, through all the doses (in unlimited growth, the precursor's) of the last cycle, or of most of the last ones where they swing. One usually is after some dose, so a real film may be impure. Growth doesn't count as self-limited where a longer dose of the precursor, or of a co-reactant with Al or Zn, was found to raise the deposit steeply, to several layers. All four functionals put every checked deposition from a halide, a carbonyl or RuO4 too far uphill, by about half of its enthalpy's mean size, so a lack of growth, or etching, may be false even where they agree. This model missed our pass mark against published processes (70% of each outcome right, and temperatures within 50 K, better than guessing their median and 75% in order). So did an earlier version, whose cases guided its changes. It ran at its own doses, on flat faces, and is fitted to no case, but wasn't built blind to any. Growth counted, self-limited or not, at any temperature that the paper tried, unless one foreign solid stayed favoured. The figures are rev-vdW-DF2's. Its new cases are too few for a pass. Of 6 processes that grew the metal, it grew it in 3, but all of those are just old cases with one more dose. In 6 that grew an oxide or a nitride, it grew no metal, but nothing else either. For 7 precursors, its temperatures of decomposition were a mean 219 K from the published ones (42% of the absolute temperature; +162 K with its sign), or 120 K (23%; +40 K) if their carbon can become graphite, against 85 K for guessing their median. Many of the published ones are only upper bounds, and one is disputed. On the old cases, which are no test of the changes, it grew the metal in 19 of the 24 that did (RPBE in 4, and rev-vdW-DF2 in 2 if every adsorbate crowds every other), and wrongly in 3 of the 11 that didn't. It was off by 78 K (16%; +58 K) in 18 lowest reported temperatures of growth, against 47 K for guessing, and by 267 K (50%; +255 K) in 8 of decomposition, or 126 K (24%; +37 K) with graphite, against 86 K. Temperatures outside 50 to 650 °C count as those ends, and without graphite 9 of the 15 precursors didn't decompose below 650 °C. Most of the processes that grew the metal burn the ligands of Ru, Rh or Ir, and none confirms the model's growth from a chloride, or of a silicide or an aluminide. The model also missed our pass mark on published processes for Co, Cu, Ni, Pt, W and four nitrides, with no silicide or aluminide among them. They were listed beforehand, but the model was then changed after runs on closely related cycles, and a few weren't calculated. In rev-vdW-DF2 it grew the metal in 13 of 15 that did (7 if every adsorbate crowds every other, and 4 in RPBE), though two of those were only a Cu precursor's own decomposition. The count stayed at 13 until more of nitrogen's steps were added, which made it 14, but that came after these results had been seen, so the gain is no test. It grew the metal in just 2 of 12 more that had been set aside as poorer tests. It grew a conducting nitride in 2 of 10 that did, and only from 450 °C. Of 28 that gave an oxide, another nitride or nothing, it wrongly grew the conductor in 11 (4 with that crowding), and nothing in 14. With O₂ or O₃ as the only co-reactant, all 12 processes of Co, Cu, Ni and W really gave oxides, but it gave the metal in 7. It was off by a mean 122 K (23% of the absolute temperature; +89 K with its sign) in 11 lowest reported temperatures of growth, most of all on the nitrides, against 79 K for guessing their median. In 11 temperatures of decomposition, many only bounds and none on Cu or Ni, it was off by 264 K (51%; +264 K), or 135 K (26%; +84 K) with graphite, against 66 K. Those figures count as 650 °C the 2 that didn't grow below that, and the 7 that didn't decompose (1 with graphite)."], "members": [{"member": "η₂-CuAl(001)", "note": "With shared crowding, 498 K. As the precursor lands, a ligand already lets go of much of its hold on the metal, so its binding includes that, and its first barriers aren't those of the whole molecule. Whether a search finds such a form is partly chance, and can make similar precursors' binding differ by over 2 eV. The precursor's carbon has no sink in the model's main runs, so any that stays shuts the face, and limits the growth by assumption. A lack of deposition by the precursor alone, or a window's upper end, is therefore no sign that it's stable. In the other limit, if its carbon can also become graphite with no barrier, which may be too easy, the precursor alone first goes on depositing at 475 °C in rev-vdW-DF2. Only bare C atoms and chains become graphite, so any other fragments can jam the face, and delay that by over 100 K.", "rev-vdW-DF2": 448.0, "r²SCAN+rVV10": 473.0, "optB88-vdW": 448.0, "RPBE": 448.0}, {"member": "θ-CuAl₂(001)", "note": "As the precursor lands, a ligand already lets go of much of its hold on the metal, so its binding includes that, and its first barriers aren't those of the whole molecule. Whether a search finds such a form is partly chance, and can make similar precursors' binding differ by over 2 eV. The precursor's carbon has no sink in the model's main runs, so any that stays shuts the face, and limits the growth by assumption. A lack of deposition by the precursor alone, or a window's upper end, is therefore no sign that it's stable. In the other limit, if its carbon can also become graphite with no barrier, which may be too easy, the precursor alone first goes on depositing at 325 °C in rev-vdW-DF2. Only bare C atoms and chains become graphite, so any other fragments can jam the face, and delay that by over 100 K. Near or below the simulated amounts of Cu*, CH3* and CH*, DFT's layers rebuild the face or react, so their saturation is unsure, and a real face may go on reacting.", "rev-vdW-DF2": 448.0, "r²SCAN+rVV10": 398.0, "optB88-vdW": 448.0, "RPBE": 523.0}, {"member": "θ-CuAl₂(101)", "note": "As the precursor lands, a ligand already lets go of much of its hold on the metal, so its binding includes that, and its first barriers aren't those of the whole molecule. Whether a search finds such a form is partly chance, and can make similar precursors' binding differ by over 2 eV. The precursor's carbon has no sink in the model's main runs, so any that stays shuts the face, and limits the growth by assumption. A lack of deposition by the precursor alone, or a window's upper end, is therefore no sign that it's stable. In the other limit, if its carbon can also become graphite with no barrier, which may be too easy, the precursor alone first goes on depositing at 350 °C in rev-vdW-DF2. Only bare C atoms and chains become graphite, so any other fragments can jam the face, and delay that by over 100 K. Near or below the simulated amounts of Cu*, DFT's layers rebuild the face or react, so their saturation is unsure, and a real face may go on reacting.", "rev-vdW-DF2": 448.0, "r²SCAN+rVV10": 448.0, "optB88-vdW": 473.0, "RPBE": 448.0}], "agreement": {"margin": 25.0, "all methods but RPBE": {"on_each_member's_sign": {"agree": 3, "disagree": 0}, "on_each_pair's_order": {"agree": 0, "disagree": 0, "too_close_to_tell": 3}}, "all methods": {"on_each_member's_sign": {"agree": 3, "disagree": 0}, "on_each_pair's_order": {"agree": 0, "disagree": 2, "too_close_to_tell": 1}}, "r²SCAN+rVV10 against rev-vdW-DF2": {"on_each_member's_sign": {"agree": 3, "disagree": 0}, "on_each_pair's_order": {"agree": 0, "disagree": 0, "too_close_to_tell": 3}, "mean_difference": -8.33, "mean_absolute_difference_as_percent_of_the_mean_size": 5.6, "mean_absolute_difference_in_changes_between_members_as_percent_of_their_mean_size": null}, "optB88-vdW against rev-vdW-DF2": {"on_each_member's_sign": {"agree": 3, "disagree": 0}, "on_each_pair's_order": {"agree": 0, "disagree": 0, "too_close_to_tell": 3}, "mean_difference": 8.33, "mean_absolute_difference_as_percent_of_the_mean_size": 1.9, "mean_absolute_difference_in_changes_between_members_as_percent_of_their_mean_size": null}, "RPBE against rev-vdW-DF2": {"on_each_member's_sign": {"agree": 3, "disagree": 0}, "on_each_pair's_order": {"agree": 0, "disagree": 0, "too_close_to_tell": 3}, "mean_difference": 25.0, "mean_absolute_difference_as_percent_of_the_mean_size": 5.6, "mean_absolute_difference_in_changes_between_members_as_percent_of_their_mean_size": null}}}, {"quantity": "the lowest temperature at which the precursor by itself goes on depositing if its carbon can also become graphite with no barrier, in K", "methods_and_checks": ["Our own mean-field simulations of thermal ALD on one face of the film, every 25 °C from 50 to 650 °C, with rate constants from plane-wave DFT: rev-vdW-DF2's structures and vibrations, and each functional's single points. Doses are 10 Pa of the precursor for 2 s and 100 Pa of each co-reactant for 10 s. optB88-vdW is close kin to rev-vdW-DF2, and RPBE has no dispersion, which can give a molecule a false barrier to landing. The model has only the film's own surface and buries free carbon only where a quantity says so, so it can miss the decomposition that ends a real window. It assumes that by-products never return, so that an uphill cycle can run, that a dose of Si or B limits itself, and that just one layer of a compound film can react in a cycle, and mixes freely. It also assumes that H and a co-reactant's own species don't crowd the precursor's, though in DFT's layers they do. Many windows rest on that, so a note gives rev-vdW-DF2's value with shared crowding where it differs. Each cycle has its own list of steps, whose choice can change a carbon-bearing precursor's growth hundreds of times, and decide whether there is any. A full layer can jam, since a step's products need their whole size in it, which can give a false lack of growth. Growth can be very sensitive to those sizes: making one residue 7% smaller cut one cycle's a hundredfold, and giving fragments that differ only in H their own sizes, in place of one, moved some onsets by over 200 K, in several functionals alike. Growth counts as the film's where it's near its composition, the precursor doesn't go on depositing with its residues, and no one foreign solid stays favoured, with over one atom a nm² of its foreign elements on the face, through all the doses (in unlimited growth, the precursor's) of the last cycle, or of most of the last ones where they swing. One usually is after some dose, so a real film may be impure. Growth doesn't count as self-limited where a longer dose of the precursor, or of a co-reactant with Al or Zn, was found to raise the deposit steeply, to several layers. All four functionals put every checked deposition from a halide, a carbonyl or RuO4 too far uphill, by about half of its enthalpy's mean size, so a lack of growth, or etching, may be false even where they agree. This model missed our pass mark against published processes (70% of each outcome right, and temperatures within 50 K, better than guessing their median and 75% in order). So did an earlier version, whose cases guided its changes. It ran at its own doses, on flat faces, and is fitted to no case, but wasn't built blind to any. Growth counted, self-limited or not, at any temperature that the paper tried, unless one foreign solid stayed favoured. The figures are rev-vdW-DF2's. Its new cases are too few for a pass. Of 6 processes that grew the metal, it grew it in 3, but all of those are just old cases with one more dose. In 6 that grew an oxide or a nitride, it grew no metal, but nothing else either. For 7 precursors, its temperatures of decomposition were a mean 219 K from the published ones (42% of the absolute temperature; +162 K with its sign), or 120 K (23%; +40 K) if their carbon can become graphite, against 85 K for guessing their median. Many of the published ones are only upper bounds, and one is disputed. On the old cases, which are no test of the changes, it grew the metal in 19 of the 24 that did (RPBE in 4, and rev-vdW-DF2 in 2 if every adsorbate crowds every other), and wrongly in 3 of the 11 that didn't. It was off by 78 K (16%; +58 K) in 18 lowest reported temperatures of growth, against 47 K for guessing, and by 267 K (50%; +255 K) in 8 of decomposition, or 126 K (24%; +37 K) with graphite, against 86 K. Temperatures outside 50 to 650 °C count as those ends, and without graphite 9 of the 15 precursors didn't decompose below 650 °C. Most of the processes that grew the metal burn the ligands of Ru, Rh or Ir, and none confirms the model's growth from a chloride, or of a silicide or an aluminide. The model also missed our pass mark on published processes for Co, Cu, Ni, Pt, W and four nitrides, with no silicide or aluminide among them. They were listed beforehand, but the model was then changed after runs on closely related cycles, and a few weren't calculated. In rev-vdW-DF2 it grew the metal in 13 of 15 that did (7 if every adsorbate crowds every other, and 4 in RPBE), though two of those were only a Cu precursor's own decomposition. The count stayed at 13 until more of nitrogen's steps were added, which made it 14, but that came after these results had been seen, so the gain is no test. It grew the metal in just 2 of 12 more that had been set aside as poorer tests. It grew a conducting nitride in 2 of 10 that did, and only from 450 °C. Of 28 that gave an oxide, another nitride or nothing, it wrongly grew the conductor in 11 (4 with that crowding), and nothing in 14. With O₂ or O₃ as the only co-reactant, all 12 processes of Co, Cu, Ni and W really gave oxides, but it gave the metal in 7. It was off by a mean 122 K (23% of the absolute temperature; +89 K with its sign) in 11 lowest reported temperatures of growth, most of all on the nitrides, against 79 K for guessing their median. In 11 temperatures of decomposition, many only bounds and none on Cu or Ni, it was off by 264 K (51%; +264 K), or 135 K (26%; +84 K) with graphite, against 66 K. Those figures count as 650 °C the 2 that didn't grow below that, and the 7 that didn't decompose (1 with graphite)."], "members": [{"member": "η₂-CuAl(001)", "note": "With shared crowding, 773 K. As the precursor lands, a ligand already lets go of much of its hold on the metal, so its binding includes that, and its first barriers aren't those of the whole molecule. Whether a search finds such a form is partly chance, and can make similar precursors' binding differ by over 2 eV. The precursor's carbon has no sink in the model's main runs, so any that stays shuts the face, and limits the growth by assumption. A lack of deposition by the precursor alone, or a window's upper end, is therefore no sign that it's stable. In the other limit, if its carbon can also become graphite with no barrier, which may be too easy, the precursor alone first goes on depositing at 475 °C in rev-vdW-DF2. Only bare C atoms and chains become graphite, so any other fragments can jam the face, and delay that by over 100 K.", "rev-vdW-DF2": 748.0, "r²SCAN+rVV10": 773.0, "optB88-vdW": 748.0, "RPBE": 798.0}, {"member": "θ-CuAl₂(001)", "note": "With shared crowding, 573 K. As the precursor lands, a ligand already lets go of much of its hold on the metal, so its binding includes that, and its first barriers aren't those of the whole molecule. Whether a search finds such a form is partly chance, and can make similar precursors' binding differ by over 2 eV. The precursor's carbon has no sink in the model's main runs, so any that stays shuts the face, and limits the growth by assumption. A lack of deposition by the precursor alone, or a window's upper end, is therefore no sign that it's stable. In the other limit, if its carbon can also become graphite with no barrier, which may be too easy, the precursor alone first goes on depositing at 325 °C in rev-vdW-DF2. Only bare C atoms and chains become graphite, so any other fragments can jam the face, and delay that by over 100 K. Near or below the simulated amounts of Cu*, CH3* and CH*, DFT's layers rebuild the face or react, so their saturation is unsure, and a real face may go on reacting.", "rev-vdW-DF2": 598.0, "r²SCAN+rVV10": 623.0, "optB88-vdW": 598.0, "RPBE": 673.0}, {"member": "θ-CuAl₂(101)", "note": "With shared crowding, 648 K. As the precursor lands, a ligand already lets go of much of its hold on the metal, so its binding includes that, and its first barriers aren't those of the whole molecule. Whether a search finds such a form is partly chance, and can make similar precursors' binding differ by over 2 eV. The precursor's carbon has no sink in the model's main runs, so any that stays shuts the face, and limits the growth by assumption. A lack of deposition by the precursor alone, or a window's upper end, is therefore no sign that it's stable. In the other limit, if its carbon can also become graphite with no barrier, which may be too easy, the precursor alone first goes on depositing at 350 °C in rev-vdW-DF2. Only bare C atoms and chains become graphite, so any other fragments can jam the face, and delay that by over 100 K. Near or below the simulated amounts of Cu*, DFT's layers rebuild the face or react, so their saturation is unsure, and a real face may go on reacting.", "rev-vdW-DF2": 623.0, "r²SCAN+rVV10": 673.0, "optB88-vdW": 598.0, "RPBE": 648.0}], "agreement": {"margin": 25.0, "all methods but RPBE": {"on_each_member's_sign": {"agree": 3, "disagree": 0}, "on_each_pair's_order": {"agree": 2, "disagree": 0, "too_close_to_tell": 1}}, "all methods": {"on_each_member's_sign": {"agree": 3, "disagree": 0}, "on_each_pair's_order": {"agree": 2, "disagree": 0, "too_close_to_tell": 1}}, "r²SCAN+rVV10 against rev-vdW-DF2": {"on_each_member's_sign": {"agree": 3, "disagree": 0}, "on_each_pair's_order": {"agree": 2, "disagree": 0, "too_close_to_tell": 1}, "mean_difference": 33.3, "mean_absolute_difference_as_percent_of_the_mean_size": 5.1, "mean_absolute_difference_in_changes_between_members_as_percent_of_their_mean_size": 16.7}, "optB88-vdW against rev-vdW-DF2": {"on_each_member's_sign": {"agree": 3, "disagree": 0}, "on_each_pair's_order": {"agree": 2, "disagree": 0, "too_close_to_tell": 1}, "mean_difference": -8.33, "mean_absolute_difference_as_percent_of_the_mean_size": 1.3, "mean_absolute_difference_in_changes_between_members_as_percent_of_their_mean_size": 16.7}, "RPBE against rev-vdW-DF2": {"on_each_member's_sign": {"agree": 3, "disagree": 0}, "on_each_pair's_order": {"agree": 2, "disagree": 0, "too_close_to_tell": 1}, "mean_difference": 50.0, "mean_absolute_difference_as_percent_of_the_mean_size": 7.6, "mean_absolute_difference_in_changes_between_members_as_percent_of_their_mean_size": 33.3}}}, {"quantity": "the width of the film's window of self-limited growth up to 400 °C, in K (25 for each temperature in it)", "methods_and_checks": ["Our own mean-field simulations of thermal ALD on one face of the film, every 25 °C from 50 to 650 °C, with rate constants from plane-wave DFT: rev-vdW-DF2's structures and vibrations, and each functional's single points. Doses are 10 Pa of the precursor for 2 s and 100 Pa of each co-reactant for 10 s. optB88-vdW is close kin to rev-vdW-DF2, and RPBE has no dispersion, which can give a molecule a false barrier to landing. The model has only the film's own surface and buries free carbon only where a quantity says so, so it can miss the decomposition that ends a real window. It assumes that by-products never return, so that an uphill cycle can run, that a dose of Si or B limits itself, and that just one layer of a compound film can react in a cycle, and mixes freely. It also assumes that H and a co-reactant's own species don't crowd the precursor's, though in DFT's layers they do. Many windows rest on that, so a note gives rev-vdW-DF2's value with shared crowding where it differs. Each cycle has its own list of steps, whose choice can change a carbon-bearing precursor's growth hundreds of times, and decide whether there is any. A full layer can jam, since a step's products need their whole size in it, which can give a false lack of growth. Growth can be very sensitive to those sizes: making one residue 7% smaller cut one cycle's a hundredfold, and giving fragments that differ only in H their own sizes, in place of one, moved some onsets by over 200 K, in several functionals alike. Growth counts as the film's where it's near its composition, the precursor doesn't go on depositing with its residues, and no one foreign solid stays favoured, with over one atom a nm² of its foreign elements on the face, through all the doses (in unlimited growth, the precursor's) of the last cycle, or of most of the last ones where they swing. One usually is after some dose, so a real film may be impure. Growth doesn't count as self-limited where a longer dose of the precursor, or of a co-reactant with Al or Zn, was found to raise the deposit steeply, to several layers. All four functionals put every checked deposition from a halide, a carbonyl or RuO4 too far uphill, by about half of its enthalpy's mean size, so a lack of growth, or etching, may be false even where they agree. This model missed our pass mark against published processes (70% of each outcome right, and temperatures within 50 K, better than guessing their median and 75% in order). So did an earlier version, whose cases guided its changes. It ran at its own doses, on flat faces, and is fitted to no case, but wasn't built blind to any. Growth counted, self-limited or not, at any temperature that the paper tried, unless one foreign solid stayed favoured. The figures are rev-vdW-DF2's. Its new cases are too few for a pass. Of 6 processes that grew the metal, it grew it in 3, but all of those are just old cases with one more dose. In 6 that grew an oxide or a nitride, it grew no metal, but nothing else either. For 7 precursors, its temperatures of decomposition were a mean 219 K from the published ones (42% of the absolute temperature; +162 K with its sign), or 120 K (23%; +40 K) if their carbon can become graphite, against 85 K for guessing their median. Many of the published ones are only upper bounds, and one is disputed. On the old cases, which are no test of the changes, it grew the metal in 19 of the 24 that did (RPBE in 4, and rev-vdW-DF2 in 2 if every adsorbate crowds every other), and wrongly in 3 of the 11 that didn't. It was off by 78 K (16%; +58 K) in 18 lowest reported temperatures of growth, against 47 K for guessing, and by 267 K (50%; +255 K) in 8 of decomposition, or 126 K (24%; +37 K) with graphite, against 86 K. Temperatures outside 50 to 650 °C count as those ends, and without graphite 9 of the 15 precursors didn't decompose below 650 °C. Most of the processes that grew the metal burn the ligands of Ru, Rh or Ir, and none confirms the model's growth from a chloride, or of a silicide or an aluminide. The model also missed our pass mark on published processes for Co, Cu, Ni, Pt, W and four nitrides, with no silicide or aluminide among them. They were listed beforehand, but the model was then changed after runs on closely related cycles, and a few weren't calculated. In rev-vdW-DF2 it grew the metal in 13 of 15 that did (7 if every adsorbate crowds every other, and 4 in RPBE), though two of those were only a Cu precursor's own decomposition. The count stayed at 13 until more of nitrogen's steps were added, which made it 14, but that came after these results had been seen, so the gain is no test. It grew the metal in just 2 of 12 more that had been set aside as poorer tests. It grew a conducting nitride in 2 of 10 that did, and only from 450 °C. Of 28 that gave an oxide, another nitride or nothing, it wrongly grew the conductor in 11 (4 with that crowding), and nothing in 14. With O₂ or O₃ as the only co-reactant, all 12 processes of Co, Cu, Ni and W really gave oxides, but it gave the metal in 7. It was off by a mean 122 K (23% of the absolute temperature; +89 K with its sign) in 11 lowest reported temperatures of growth, most of all on the nitrides, against 79 K for guessing their median. In 11 temperatures of decomposition, many only bounds and none on Cu or Ni, it was off by 264 K (51%; +264 K), or 135 K (26%; +84 K) with graphite, against 66 K. Those figures count as 650 °C the 2 that didn't grow below that, and the 7 that didn't decompose (1 with graphite)."], "members": [{"member": "η₂-CuAl(001)", "note": "As the precursor lands, a ligand already lets go of much of its hold on the metal, so its binding includes that, and its first barriers aren't those of the whole molecule. Whether a search finds such a form is partly chance, and can make similar precursors' binding differ by over 2 eV. The precursor's carbon has no sink in the model's main runs, so any that stays shuts the face, and limits the growth by assumption. A lack of deposition by the precursor alone, or a window's upper end, is therefore no sign that it's stable. In the other limit, if its carbon can also become graphite with no barrier, which may be too easy, the precursor alone first goes on depositing at 475 °C in rev-vdW-DF2. Only bare C atoms and chains become graphite, so any other fragments can jam the face, and delay that by over 100 K. In rev-vdW-DF2 at 50 to 400 °C a dose converts or removes nearly all of the main solid in the one layer within reach, so with a deeper reach it might go on.", "rev-vdW-DF2": 0.0, "r²SCAN+rVV10": 0.0, "optB88-vdW": 0.0, "RPBE": 0.0}, {"member": "θ-CuAl₂(001)", "note": "As the precursor lands, a ligand already lets go of much of its hold on the metal, so its binding includes that, and its first barriers aren't those of the whole molecule. Whether a search finds such a form is partly chance, and can make similar precursors' binding differ by over 2 eV. The precursor's carbon has no sink in the model's main runs, so any that stays shuts the face, and limits the growth by assumption. A lack of deposition by the precursor alone, or a window's upper end, is therefore no sign that it's stable. In the other limit, if its carbon can also become graphite with no barrier, which may be too easy, the precursor alone first goes on depositing at 325 °C in rev-vdW-DF2. Only bare C atoms and chains become graphite, so any other fragments can jam the face, and delay that by over 100 K. In rev-vdW-DF2 at 50 to 175 and 350 to 400 °C a dose converts or removes nearly all of the main solid in the one layer within reach, so with a deeper reach it might go on. Near or below the simulated amounts of Cu*, CH3* and CH*, DFT's layers rebuild the face or react, so their saturation is unsure, and a real face may go on reacting.", "rev-vdW-DF2": 0.0, "r²SCAN+rVV10": 0.0, "optB88-vdW": 0.0, "RPBE": 0.0}, {"member": "θ-CuAl₂(101)", "note": "As the precursor lands, a ligand already lets go of much of its hold on the metal, so its binding includes that, and its first barriers aren't those of the whole molecule. Whether a search finds such a form is partly chance, and can make similar precursors' binding differ by over 2 eV. The precursor's carbon has no sink in the model's main runs, so any that stays shuts the face, and limits the growth by assumption. A lack of deposition by the precursor alone, or a window's upper end, is therefore no sign that it's stable. In the other limit, if its carbon can also become graphite with no barrier, which may be too easy, the precursor alone first goes on depositing at 350 °C in rev-vdW-DF2. Only bare C atoms and chains become graphite, so any other fragments can jam the face, and delay that by over 100 K. In rev-vdW-DF2 at 50 °C more of the metal goes into CuAl than into CuAl2. It counts as the film because the whole deposit is within 9 at.% of its composition. Growth counts as self-limited at 75 °C in optB88-vdW, though it's unlimited at a lower temperature. Only thresholds tell the two apart, so it may still rise in step with the dose. In rev-vdW-DF2 at 50 to 400 °C a dose converts or removes nearly all of the main solid in the one layer within reach, so with a deeper reach it might go on. Near or below the simulated amounts of Cu*, DFT's layers rebuild the face or react, so their saturation is unsure, and a real face may go on reacting.", "rev-vdW-DF2": 0.0, "r²SCAN+rVV10": 0.0, "optB88-vdW": 0.0, "RPBE": 0.0}], "agreement": {"margin": 25.0, "all methods but RPBE": {"on_each_member's_sign": {"agree": 0, "disagree": 0, "too_close_to_tell": 3}, "on_each_pair's_order": {"agree": 0, "disagree": 0, "too_close_to_tell": 3}}, "all methods": {"on_each_member's_sign": {"agree": 0, "disagree": 0, "too_close_to_tell": 3}, "on_each_pair's_order": {"agree": 0, "disagree": 0, "too_close_to_tell": 3}}, "r²SCAN+rVV10 against rev-vdW-DF2": {"on_each_member's_sign": {"agree": 0, "disagree": 0, "too_close_to_tell": 3}, "on_each_pair's_order": {"agree": 0, "disagree": 0, "too_close_to_tell": 3}, "mean_difference": 0.0, "mean_absolute_difference_as_percent_of_the_mean_size": null, "mean_absolute_difference_in_changes_between_members_as_percent_of_their_mean_size": null}, "optB88-vdW against rev-vdW-DF2": {"on_each_member's_sign": {"agree": 0, "disagree": 0, "too_close_to_tell": 3}, "on_each_pair's_order": {"agree": 0, "disagree": 0, "too_close_to_tell": 3}, "mean_difference": 0.0, "mean_absolute_difference_as_percent_of_the_mean_size": null, "mean_absolute_difference_in_changes_between_members_as_percent_of_their_mean_size": null}, "RPBE against rev-vdW-DF2": {"on_each_member's_sign": {"agree": 0, "disagree": 0, "too_close_to_tell": 3}, "on_each_pair's_order": {"agree": 0, "disagree": 0, "too_close_to_tell": 3}, "mean_difference": 0.0, "mean_absolute_difference_as_percent_of_the_mean_size": null, "mean_absolute_difference_in_changes_between_members_as_percent_of_their_mean_size": null}}}]}